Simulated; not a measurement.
{"material": "R-3m Pt₃Te₄(0001) on P2₁/m HfS₃(001)", "family": "metals on semiconductors and insulators", "design": {"substrate": "HfS3", "film": "Pt3Te4", "fit": 1}, "method": "One abrupt interface between two stoichiometric slabs in vacuum, at 0 K, with the film strained to the substrate. Indices are on the axes of each space group's standard setting. Each crystal was relaxed beforehand in r²SCAN+rVV10 in VASP. The learned potential PET-MAD ranked its faces and endings, and with D3 chose the arrangement, and but for magnetic metals and some other magnets set the film's thinning and inner displacements and each slab's far face, which DFT holds as they are. r²SCAN+rVV10 in our DFT code (PAW, 480 eV, dipole correction) relaxed up to 6 Å on each side of the interface, and the same atoms of each slab alone, for up to three pairs of endings. The values are those of the pair with the highest work of separation less the cost of its two cuts, which is the potential's less what the bare slabs gain in DFT. Band edges are those of the unstrained bulk crystals in HSE06, plus any spin–orbit shift from r²SCAN in VASP, lined up by the atoms' potentials in each slab's middle, and followed to the interface along any field there.", "check_against_measurements": {"summary": "The barriers were compared with published measurements on 249 pairs, whatever face was measured and with a pair's two barriers related by its measured gap, and were 0.45 eV off for electrons and 0.53 for holes (root mean square), with the largest misses on wide gaps. Their differences between two substrates under one metal beat predicting none, though for electrons only narrowly without the gaps of over 5 eV, but those between two metals on one substrate didn't: they were 0.44 eV off against 0.38, though 70% of those measured at 0.2 eV or more had the right sign. The works were compared with those of 62 pairs, mostly from liquid drops on ceramics or glass and then raised by 28% (the median by which the solid metals' calculated surface energies exceed their liquids' measured surface tensions), and were 0.76 J/m² too high on average, most of all on nitrides, SiC and diamond, and their differences were worse than predicting none (1.04 against 0.54 J/m²). The dipole is unchecked. Where two metals' barriers were calculated to differ by 0.65 eV or more, the measured difference was typically a third of that, so a ranking of metals is the calculation's, and may not hold in real contacts. The 25 electron barriers that were calculated at 0.6 eV or less, with 1.5 eV or more for holes, were 0.5 eV too low on average. About a fifth of the library was added after this comparison: most of its magnets, ordered alloys and semimetals, every crystal of over 24 atoms, and those with Pr, Nd or a noble gas. Eleven electron barriers with those metals, seven of them Cr's, were then 0.77 eV off, or 0.43 without Cr on BN, which was 2.2 eV too low. Three more were stopped unfinished.", "properties": {"electron barrier": {"bar": "missed, with an error in a change of substrate of 0.63 eV, against a bar of 0.40 and 1.31 for predicting no change", "least_change_taken_as_resolved": "0.65 eV"}, "hole barrier": {"bar": "missed, with an error in a change of substrate of 0.80 eV, against a bar of 0.40 and 1.71 for predicting no change", "least_change_taken_as_resolved": "0.8 eV"}}, "failed": {"a barrier's change between two metals on one substrate": "an error of 0.44 eV, against a bar of 0.40 and 0.38 for predicting no change", "work of separation": "an error in a change of 1.04 J/m², against a bar of 0.45 and 0.54 for predicting no change"}}, "known_limit": "Against measurements of liquid metals on crystals with a gap, this method's works of separation did worse than predicting no change. They are those of ideal, clean faces, and can be many times the measured ones, above all on diamond, SiC and nitrides.", "warnings": ["Nothing tests how far the two crystals would react in time, or whether this interface could be grown. Other faces, endings or oxygen contents can give very different values."], "caution": "Some of these results are doubtful; see the notes after them.", "substrate": {"formula": "HfS3", "space_group": "P2_1/m", "lattice_lengths_A": [5.096, 3.591, 8.996], "face": "(001)", "cells_in_the_ending": 1, "outer_planes_before_relaxing": "S₂, Hf at 1.6 Å, S at 2.5 Å", "on_the_relaxed_bare_face": "each element's outermost atom lies at a depth of 0.0 Å for S and 1.6 Å for Hf", "hse06_gap_eV": 1.94, "r2scan_rvv10_gap_without_spin_orbit_coupling_eV": 1.41, "spin_orbit_coupling_included": true, "bare_ionisation_energy_eV": 6.54, "bare_electron_affinity_eV": 4.6}, "film": {"formula": "Pt3Te4", "space_group": "R-3m", "lattice_lengths_A": [3.997, 3.997, 36.232], "face": "(0001)", "cells_in_the_ending": 1, "outer_planes_before_relaxing": "Te, Pt at 1.2 Å, Pt at 2.7 Å", "on_the_relaxed_bare_face": "each element's outermost atom lies at a depth of 0.0 Å for Te and 1.1 Å for Pt", "note": "The lattice lengths are the unstrained crystal's, and the bare levels the strained film's.", "bare_work_function_eV": 4.82}, "fit": "5 cells of Pt₃Te₄(0001) on 4 of HfS₃(001), with [10-10] along [010], in 73.2 Å² and 131 atoms; the film is strained by +3.7% and +2.0% in the plane and −3.5% along its normal", "values": {"electron_barrier_eV": 0.24, "hole_barrier_eV": 1.7, "work_of_separation_J_per_m2": 0.34, "shortest_distance_across_A": 3.66, "interface_dipole_eV": -0.02}, "standard_errors": {"work_of_separation_J_per_m2": 0.01, "electron_barrier_eV": 0.2, "hole_barrier_eV": 0.2, "interface_dipole_eV": 0.2, "shortest_distance_across_A": 0.01}, "definitions": {"electron_barrier_eV": "The substrate's conduction edge less the Fermi level.", "hole_barrier_eV": "The Fermi level less the substrate's valence edge.", "work_of_separation_J_per_m2": "The energy to part the interface into two relaxed slabs, with the film still strained.", "shortest_distance_across_A": "The shortest distance between an atom of the substrate and one of the film.", "interface_dipole_eV": "How far joining raises the film's levels against the substrate's, from where a common vacuum level puts them.", "standard_errors": "Rough allowances for tied endings, a field in a slab, charge in r²SCAN's bands or a semimetal's gap on the k-mesh. They aren't statistical, and leave out the method's own error."}, "search": ["the learned potential PET-MAD, with D3's dispersion, relaxed 32 placings of 2 pairs of endings, and has a work of separation of 0.41 J/m² for this one", "HfS₃ ends, before relaxing and in one cell of its face, in S₂, Hf at 1.6 Å, S at 2.5 Å", "Pt₃Te₄ ends, before relaxing and in one cell of its face, in Te, Pt at 1.2 Å, Pt at 2.7 Å"], "other_endings": ["in the same DFT with Pt₃Te₄ ending in Te, Pt at 1.4 Å, Te at 2.8 Å, which ranks 0.02 J/m² behind: electron barrier 0.20 eV, hole barrier 1.74 eV, dipole −0.09 eV and work of separation 0.33 J/m², with a bare work function of 4.71 eV for Pt₃Te₄ and Te–S nearest across (its joined cell's furthest atom, of Te, moved 0.09 Å; less sure, for charge in r²SCAN's own bands)", "another pair of endings ties with the first, in this ranking or in the potential's alone, so its values could have come first"], "bonding": "shortest distance across 3.66 Å (Te–S, the film's atom first); contacts within 1.17 times their covalent radii and 0.7 Å of both atoms' shortest: none", "structure": {"cell_A": [[-7.182, 0.0, 0.0], [-3.591, -10.191, 0.0], [0.0, 0.0, 50.4]], "symbols": "S S Hf S S Hf S S S S Hf S S Hf S S S S Hf S S Hf S S S S Hf S S Hf S S S S Hf S S Hf S S S S Hf S S Hf S S S S Hf S S Hf S S S S Hf S S Hf S S S S Hf S S Hf S S S S Hf S S Hf S S S S Hf S S Hf S S S S Hf S S Hf S S Te Pt Te Te Pt Pt Te Te Pt Te Te Pt Pt Te Te Pt Te Te Pt Pt Te Te Pt Te Te Pt Pt Te Te Pt Te Te Pt Pt Te", "substrate_atoms": 96, "positions_from_the_learned_potential_A": [[-6.28, -0.16, 7.29], [-6.29, -3.18, 7.3], [-4.49, -4.22, 8.85], [-4.49, -1.67, 9.75], [-6.29, -4.22, 10.7], [-6.28, -1.67, 11.6], [-4.49, -2.72, 13.14], [-4.49, -0.64, 13.16], [-6.28, -4.07, 16.2], [-6.28, -2.0, 16.22], [-4.49, -3.04, 17.76], [-4.49, -0.49, 18.66], [-6.28, -3.04, 19.61], [-6.28, -0.49, 20.52], [-4.49, -1.54, 22.06], [-4.49, -4.56, 22.08], [-6.28, -2.89, 25.12], [-6.28, -0.82, 25.13], [-4.49, -1.86, 26.68], [-4.49, -4.41, 27.58], [-6.28, -1.86, 28.53], [-6.28, -4.41, 29.41], [-4.49, -0.35, 30.97], [-4.47, -3.37, 30.96], [-2.69, -0.16, 7.29], [-2.7, -3.18, 7.3], [-8.08, -4.22, 8.85], [-0.9, -1.67, 9.75], [-2.69, -4.22, 10.7], [-2.69, -1.67, 11.6], [-8.08, -2.72, 13.14], [-0.9, -0.64, 13.16], [-2.69, -4.07, 16.2], [-2.69, -2.0, 16.22], [-8.08, -3.04, 17.76], [-0.9, -0.49, 18.66], [-2.69, -3.04, 19.61], [-2.69, -0.49, 20.52], [-0.9, -1.54, 22.06], [-8.08, -4.56, 22.08], [-2.69, -2.89, 25.12], [-2.69, -0.82, 25.13], [-0.9, -1.86, 26.68], [-8.08, -4.41, 27.58], [-2.69, -1.87, 28.53], [-2.69, -4.42, 29.41], [-0.89, -0.35, 30.97], [-8.09, -3.39, 30.99], [-6.28, -5.25, 7.29], [-6.29, -8.27, 7.3], [-4.49, -9.31, 8.85], [-4.49, -6.77, 9.75], [-6.29, -9.32, 10.7], [-6.28, -6.77, 11.6], [-4.49, -7.81, 13.14], [-4.49, -5.74, 13.16], [-6.28, -9.17, 16.2], [-6.28, -7.09, 16.22], [-4.49, -8.14, 17.76], [-4.49, -5.59, 18.66], [-6.28, -8.14, 19.61], [-6.28, -5.59, 20.52], [-4.49, -6.63, 22.06], [-4.49, -9.66, 22.08], [-6.28, -7.99, 25.12], [-6.28, -5.92, 25.13], [-4.49, -6.96, 26.68], [-4.49, -9.51, 27.58], [-6.28, -6.96, 28.53], [-6.28, -9.51, 29.41], [-4.5, -5.44, 30.99], [-4.49, -8.47, 30.97], [-2.69, -5.25, 7.29], [-9.88, -8.27, 7.3], [-8.08, -9.31, 8.85], [-8.08, -6.77, 9.75], [-9.88, -9.32, 10.7], [-2.69, -6.77, 11.6], [-8.08, -7.81, 13.14], [-8.08, -5.74, 13.16], [-9.87, -9.17, 16.2], [-2.69, -7.09, 16.22], [-8.08, -8.14, 17.76], [-8.08, -5.59, 18.66], [-9.87, -8.14, 19.61], [-2.69, -5.59, 20.52], [-8.08, -6.63, 22.06], [-8.08, -9.66, 22.08], [-9.87, -7.99, 25.12], [-2.69, -5.92, 25.13], [-8.08, -6.96, 26.68], [-8.08, -9.51, 27.58], [-2.69, -6.96, 28.53], [-9.87, -9.51, 29.41], [-8.06, -5.46, 30.96], [-8.08, -8.47, 30.98], [-6.32, -7.43, 43.11], [-5.11, -9.47, 41.77], [-7.49, -9.47, 40.44], [-6.29, -7.44, 37.78], [-5.07, -9.48, 36.63], [-3.87, -7.44, 35.21], [-6.24, -7.44, 34.06], [-9.91, -9.47, 43.11], [-5.11, -1.32, 41.77], [-7.49, -1.32, 40.44], [-9.88, -9.48, 37.79], [-5.08, -1.32, 36.63], [-7.45, -9.48, 35.2], [-9.83, -9.48, 34.09], [-6.32, -3.36, 43.11], [-5.11, -5.4, 41.77], [-7.49, -5.39, 40.44], [-6.29, -3.36, 37.79], [-5.08, -5.4, 36.63], [-3.86, -3.36, 35.21], [-6.24, -3.37, 34.09], [-2.73, -1.32, 43.11], [-1.52, -3.36, 41.77], [-3.9, -3.35, 40.44], [-2.7, -1.32, 37.78], [-1.48, -3.37, 36.63], [-7.46, -1.33, 35.21], [-2.65, -1.33, 34.07], [-2.73, -5.39, 43.11], [-8.7, -7.43, 41.77], [-3.9, -7.43, 40.44], [-2.7, -5.41, 37.79], [-8.67, -7.45, 36.63], [-7.45, -5.41, 35.21], [-2.65, -5.4, 34.09]], "relaxed_positions_A": [[-6.28, -0.16, 7.29], [-6.29, -3.18, 7.3], [-4.49, -4.22, 8.85], [-4.49, -1.67, 9.75], [-6.29, -4.22, 10.7], [-6.28, -1.67, 11.6], [-4.49, -2.72, 13.14], [-4.49, -0.64, 13.16], [-6.28, -4.07, 16.2], [-6.28, -2.0, 16.22], [-4.49, -3.04, 17.76], [-4.49, -0.49, 18.66], [-6.28, -3.04, 19.61], [-6.28, -0.49, 20.52], [-4.49, -1.54, 22.06], [-4.49, -4.56, 22.08], [-6.28, -2.89, 25.12], [-6.28, -0.82, 25.13], [-4.49, -1.86, 26.68], [-4.49, -4.41, 27.58], [-6.28, -1.86, 28.53], [-6.28, -4.4, 29.43], [-4.49, -0.35, 30.99], [-4.47, -3.36, 30.97], [-2.69, -0.16, 7.29], [-2.7, -3.18, 7.3], [-8.08, -4.22, 8.85], [-0.9, -1.67, 9.75], [-2.69, -4.22, 10.7], [-2.69, -1.67, 11.6], [-8.08, -2.72, 13.14], [-0.9, -0.64, 13.16], [-2.69, -4.07, 16.2], [-2.69, -2.0, 16.22], [-8.08, -3.04, 17.76], [-0.9, -0.49, 18.66], [-2.69, -3.04, 19.61], [-2.69, -0.49, 20.52], [-0.9, -1.54, 22.06], [-8.08, -4.56, 22.08], [-2.69, -2.89, 25.12], [-2.69, -0.82, 25.13], [-0.9, -1.86, 26.68], [-8.08, -4.41, 27.58], [-2.69, -1.86, 28.53], [-2.69, -4.42, 29.43], [-0.89, -0.36, 30.98], [-8.09, -3.38, 31.01], [-6.28, -5.25, 7.29], [-6.29, -8.27, 7.3], [-4.49, -9.31, 8.85], [-4.49, -6.77, 9.75], [-6.29, -9.32, 10.7], [-6.28, -6.77, 11.6], [-4.49, -7.81, 13.14], [-4.49, -5.74, 13.16], [-6.28, -9.17, 16.2], [-6.28, -7.09, 16.22], [-4.49, -8.14, 17.76], [-4.49, -5.59, 18.66], [-6.28, -8.14, 19.61], [-6.28, -5.59, 20.52], [-4.49, -6.63, 22.06], [-4.49, -9.66, 22.08], [-6.28, -7.99, 25.12], [-6.28, -5.92, 25.13], [-4.49, -6.96, 26.68], [-4.49, -9.51, 27.58], [-6.28, -6.96, 28.53], [-6.28, -9.51, 29.44], [-4.5, -5.44, 31.01], [-4.48, -8.47, 30.98], [-2.69, -5.25, 7.29], [-9.88, -8.27, 7.3], [-8.08, -9.31, 8.85], [-8.08, -6.77, 9.75], [-9.88, -9.32, 10.7], [-2.69, -6.77, 11.6], [-8.08, -7.81, 13.14], [-8.08, -5.74, 13.16], [-9.87, -9.17, 16.2], [-2.69, -7.09, 16.22], [-8.08, -8.14, 17.76], [-8.08, -5.59, 18.66], [-9.87, -8.14, 19.61], [-2.69, -5.59, 20.52], [-8.08, -6.63, 22.06], [-8.08, -9.66, 22.08], [-9.87, -7.99, 25.12], [-2.69, -5.92, 25.13], [-8.08, -6.96, 26.68], [-8.07, -9.51, 27.58], [-2.69, -6.96, 28.53], [-9.87, -9.51, 29.42], [-8.06, -5.46, 30.97], [-8.08, -8.47, 30.99], [-6.37, -7.45, 43.11], [-5.16, -9.49, 41.77], [-7.54, -9.49, 40.45], [-6.3, -7.45, 37.87], [-5.08, -9.49, 36.7], [-3.87, -7.44, 35.29], [-6.24, -7.43, 34.15], [-9.96, -9.49, 43.11], [-5.16, -1.34, 41.77], [-7.54, -1.34, 40.45], [-9.89, -9.49, 37.87], [-5.08, -1.33, 36.7], [-7.46, -9.48, 35.28], [-9.83, -9.47, 34.17], [-6.37, -3.38, 43.11], [-5.16, -5.42, 41.77], [-7.54, -5.41, 40.45], [-6.3, -3.37, 37.87], [-5.08, -5.41, 36.7], [-3.87, -3.36, 35.3], [-6.24, -3.36, 34.17], [-2.78, -1.34, 43.11], [-1.57, -3.38, 41.77], [-3.95, -3.37, 40.45], [-2.71, -1.33, 37.87], [-1.49, -3.37, 36.7], [-7.47, -1.33, 35.29], [-2.65, -1.33, 34.15], [-2.78, -5.41, 43.11], [-8.75, -7.45, 41.77], [-3.95, -7.45, 40.45], [-2.71, -5.42, 37.88], [-8.67, -7.45, 36.7], [-7.46, -5.4, 35.3], [-2.65, -5.39, 34.17]], "largest_force_eV_per_A": 0.014}, "notes_on_the_results": {"warnings": ["The Fermi level has reached r²SCAN's own conduction band, whose carriers hold it back, so the barriers are less sure. The edges are read just behind the relaxed atoms."]}, "run_times": ["structure search with the learned potential PET-MAD and D3 (131 atoms): 248 s on 16 vCPUs (AMD EPYC).", "r²SCAN+rVV10 potentials and edges of a bulk crystal in our DFT code (8 atoms): 7 s on 16 vCPUs (Intel Xeon).", "HSE06 band edges of a bulk crystal in our DFT code (8 atoms): 13 s on 16 vCPUs (Intel Xeon).", "r²SCAN+rVV10 relaxation of a slab in our DFT code, 5 runs (35 to 131 atoms): 34 to 588 s each on 16 vCPUs (AMD EPYC, Intel Xeon).", "r²SCAN+rVV10 single point of a slab in our DFT code, 2 runs (131 atoms): 225 to 348 s each on 60 vCPUs (Intel Xeon).", "r²SCAN+rVV10 single point of a slab in our DFT code, 3 runs (35 to 96 atoms): 42 to 193 s each on 16 vCPUs (AMD EPYC, Intel Xeon)."]}